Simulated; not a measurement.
{"series": "Ordered monolayers: R = ethyl; bare Cu₂O(111); 3.23 molecules per nm²", "what_changes": "the head", "about": "These values are gathered from the members' own records, and the series may have further members that aren't given here. A pair of members is compared in the methods that have both. The methods disagree on it if two put it in opposite orders, each by more than any stated margin, and it's otherwise too close to tell if one is within that margin. Signs are counted likewise. A percentage is null where the mean size is within the margin. Agreement between methods doesn't show that they're right.", "quantities": [{"quantity": "the energy of the equation, per molecule, in eV", "methods_and_checks": ["Plane-wave PAW DFT in VASP 6.6.1, at 0 K with no vibrations. rev-vdW-DF2 relaxed the structures, and r²SCAN+rVV10, optB88-vdW and BEEF-vdW are single points on those. These calculations missed our marks against measured monolayers, as their changes of work function are off by 69 to 87%, mostly too negative, and their energies are unchecked. A second, harder search of 55 random layers found a packing over 0.1 eV lower for 3 of them, by up to 0.3 eV (16%). It moved their changes of work function, which depend strongly on the packing, by about 0.14 eV (12%) on average, and by up to 1.6 eV."], "members": [{"member": "R–COOH → RCOO* + H*", "note": "Protons moved as it relaxed. In each cell the molecules have given none to the face, where by the equation they give 1. The values are of the relaxed structure. One of the face's Cu has moved by 1.3 Å under the layer, and the values include that change of the face.", "rev-vdW-DF2": -1.64, "r²SCAN+rVV10": -1.75, "optB88-vdW": -1.76, "BEEF-vdW": -1.36}, {"member": "R–PO(OH)₂ → RPO₃H* + H*", "note": "One of the face's Cu has moved by 1.5 Å under the layer, and the values include that change of the face.", "rev-vdW-DF2": -2.25, "r²SCAN+rVV10": -2.44, "optB88-vdW": -2.44, "BEEF-vdW": -1.98}, {"member": "R–SH → RS* + H*", "note": "One of the face's Cu has moved by 1.8 Å under the layer, and the values include that change of the face.", "rev-vdW-DF2": -1.78, "r²SCAN+rVV10": -1.98, "optB88-vdW": -1.86, "BEEF-vdW": -1.49}], "agreement": {"margin": 0.1, "all methods": {"on_each_member's_sign": {"agree": 3, "disagree": 0}, "on_each_pair's_order": {"agree": 2, "disagree": 0, "too_close_to_tell": 1}}, "r²SCAN+rVV10 against rev-vdW-DF2": {"on_each_member's_sign": {"agree": 3, "disagree": 0}, "on_each_pair's_order": {"agree": 3, "disagree": 0}, "mean_difference": -0.167, "mean_absolute_difference_as_percent_of_the_mean_size": 8.8, "mean_absolute_difference_in_changes_between_members_as_percent_of_their_mean_size": 14.8}, "optB88-vdW against rev-vdW-DF2": {"on_each_member's_sign": {"agree": 3, "disagree": 0}, "on_each_pair's_order": {"agree": 2, "disagree": 0, "too_close_to_tell": 1}, "mean_difference": -0.13, "mean_absolute_difference_as_percent_of_the_mean_size": 6.9, "mean_absolute_difference_in_changes_between_members_as_percent_of_their_mean_size": 18.0}, "BEEF-vdW against rev-vdW-DF2": {"on_each_member's_sign": {"agree": 3, "disagree": 0}, "on_each_pair's_order": {"agree": 3, "disagree": 0}, "mean_difference": 0.28, "mean_absolute_difference_as_percent_of_the_mean_size": 14.8, "mean_absolute_difference_in_changes_between_members_as_percent_of_their_mean_size": 3.3}}}, {"quantity": "the change of work function, in eV", "methods_and_checks": ["Plane-wave PAW DFT in VASP 6.6.1, at 0 K with no vibrations. rev-vdW-DF2 relaxed the structures, and r²SCAN+rVV10, optB88-vdW and BEEF-vdW are single points on those. These calculations missed our marks against measured monolayers, as their changes of work function are off by 69 to 87%, mostly too negative, and their energies are unchecked. A second, harder search of 55 random layers found a packing over 0.1 eV lower for 3 of them, by up to 0.3 eV (16%). It moved their changes of work function, which depend strongly on the packing, by about 0.14 eV (12%) on average, and by up to 1.6 eV."], "members": [{"member": "R–COOH → RCOO* + H*", "note": "Protons moved as it relaxed. In each cell the molecules have given none to the face, where by the equation they give 1. The values are of the relaxed structure. One of the face's Cu has moved by 1.3 Å under the layer, and the values include that change of the face.", "rev-vdW-DF2": -1.38, "r²SCAN+rVV10": -1.43, "optB88-vdW": -1.38, "BEEF-vdW": -1.28}, {"member": "R–PO(OH)₂ → RPO₃H* + H*", "note": "One of the face's Cu has moved by 1.5 Å under the layer, and the values include that change of the face.", "rev-vdW-DF2": -0.89, "r²SCAN+rVV10": -0.88, "optB88-vdW": -0.89, "BEEF-vdW": -0.75}, {"member": "R–SH → RS* + H*", "note": "One of the face's Cu has moved by 1.8 Å under the layer, and the values include that change of the face.", "rev-vdW-DF2": -0.7, "r²SCAN+rVV10": -0.67, "optB88-vdW": -0.7, "BEEF-vdW": -0.58}], "agreement": {"margin": 0.3, "all methods": {"on_each_member's_sign": {"agree": 3, "disagree": 0}, "on_each_pair's_order": {"agree": 2, "disagree": 0, "too_close_to_tell": 1}}, "r²SCAN+rVV10 against rev-vdW-DF2": {"on_each_member's_sign": {"agree": 3, "disagree": 0}, "on_each_pair's_order": {"agree": 2, "disagree": 0, "too_close_to_tell": 1}, "mean_difference": -0.00333, "mean_absolute_difference_as_percent_of_the_mean_size": 3.0, "mean_absolute_difference_in_changes_between_members_as_percent_of_their_mean_size": 11.8}, "optB88-vdW against rev-vdW-DF2": {"on_each_member's_sign": {"agree": 3, "disagree": 0}, "on_each_pair's_order": {"agree": 2, "disagree": 0, "too_close_to_tell": 1}, "mean_difference": 0.0, "mean_absolute_difference_as_percent_of_the_mean_size": 0.0, "mean_absolute_difference_in_changes_between_members_as_percent_of_their_mean_size": 0.0}, "BEEF-vdW against rev-vdW-DF2": {"on_each_member's_sign": {"agree": 3, "disagree": 0}, "on_each_pair's_order": {"agree": 2, "disagree": 0, "too_close_to_tell": 1}, "mean_difference": 0.12, "mean_absolute_difference_as_percent_of_the_mean_size": 12.1, "mean_absolute_difference_in_changes_between_members_as_percent_of_their_mean_size": 5.9}}}]}